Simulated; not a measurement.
{"series": "Paramagnetic pairs with Y on a site of Hf in Hf₀.₅Zr₀.₅O₂ in hafnia's polar orthorhombic form, with Hf and Zr in alternate (001) planes, at the charge 0", "what_changes": "its partner (a small v is a vacancy)", "about": "These values are gathered from the members' own records, and the series may have further members that aren't given here. A pair of members is compared in the methods that have both. The methods disagree on it if two put it in opposite orders, each by more than any stated margin, and it's otherwise too close to tell if one is within that margin. Signs are counted likewise. A percentage is null where the mean size is within the margin. Agreement between methods doesn't show that they're right.", "quantities": [{"quantity": "the principal hyperfine coupling of ¹⁷⁷Hf, for the shell and along the axis where it's largest in HSE06, in MHz", "methods_and_checks": ["These are calculated by DFT in VASP, in HSE06, a dielectric-dependent PBE0, r²SCAN and PBEsol, all at HSE06's static structure, with no spin–orbit coupling. Even in the hybrids, a small isotropic part can be off by tens of per cent or more for that reason, as each record's tests on radicals show. Each cell has one k-point. For the same spin density a coupling goes as 1/S. Against measured couplings, HSE06's median error in size was 7% for nuclei other than transition-metal guests' own, which passed our check, and 39% for those, which missed it: d³ and d⁵ ions were too small, and the d⁷ and d⁸ ions of Co, Ni and Cu too large."], "members": [{"member": "C_O, S = 1/2", "note": "on site 4 of O's 4 kinds (2 Hf and 2 Zr at a mean 2.19 Å in the crystal); a small coupling of Zr is rough; never the lowest charge", "HSE06": 80.7, "DD-PBE0": 80.4, "r²SCAN": 73.4, "PBEsol": 76.4}, {"member": "Mg_Hf, S = 1/2", "note": "a small coupling of Zr is rough; perhaps not the lowest state", "HSE06": -11.3, "DD-PBE0": -10.7, "r²SCAN": -10.1, "PBEsol": -8.32}, {"member": "Sr_Hf, S = 1/2", "note": "a small coupling of Zr is rough; perhaps not the lowest state", "HSE06": -5.75, "DD-PBE0": -5.6, "r²SCAN": -6.05, "PBEsol": -5.49}, {"member": "Ti_Hf, S = 1/2", "note": "a small coupling of Zr is rough; the PAW file's error in its metal's a is large; perhaps not the lowest state", "HSE06": -18.1, "DD-PBE0": -17.3, "r²SCAN": -18.4, "PBEsol": -14.9}, {"member": "W_Hf, S = 1/2", "note": "a small coupling of Zr is rough; the PAW file's error in its metal's a is large", "HSE06": 2.12, "DD-PBE0": 2.15, "r²SCAN": 2.09, "PBEsol": 1.88}, {"member": "v_O, S = 1/2", "note": "on site 2 of O's 4 kinds (2 Hf and 1 Zr at a mean 2.11 Å in the crystal); a small coupling of Zr is rough", "HSE06": 69.9, "DD-PBE0": 70.2, "r²SCAN": 69.7, "PBEsol": 73.8}], "agreement": {"margin": 1.0, "all methods": {"on_each_member's_sign": {"agree": 6, "disagree": 0}, "on_each_pair's_order": {"agree": 15, "disagree": 0}}, "DD-PBE0 against HSE06": {"on_each_member's_sign": {"agree": 6, "disagree": 0}, "on_each_pair's_order": {"agree": 15, "disagree": 0}, "mean_difference": 0.263, "mean_absolute_difference_as_percent_of_the_mean_size": 1.2, "mean_absolute_difference_in_changes_between_members_as_percent_of_their_mean_size": 1.0}, "r²SCAN against HSE06": {"on_each_member's_sign": {"agree": 6, "disagree": 0}, "on_each_pair's_order": {"agree": 15, "disagree": 0}, "mean_difference": -1.15, "mean_absolute_difference_as_percent_of_the_mean_size": 5.0, "mean_absolute_difference_in_changes_between_members_as_percent_of_their_mean_size": 5.8}, "PBEsol against HSE06": {"on_each_member's_sign": {"agree": 6, "disagree": 0}, "on_each_pair's_order": {"agree": 15, "disagree": 0}, "mean_difference": 0.967, "mean_absolute_difference_as_percent_of_the_mean_size": 7.9, "mean_absolute_difference_in_changes_between_members_as_percent_of_their_mean_size": 7.2}}}, {"quantity": "the principal hyperfine coupling of ¹⁷O, for the shell and along the axis where it's largest in HSE06, in MHz", "methods_and_checks": ["These are calculated by DFT in VASP, in HSE06, a dielectric-dependent PBE0, r²SCAN and PBEsol, all at HSE06's static structure, with no spin–orbit coupling. Even in the hybrids, a small isotropic part can be off by tens of per cent or more for that reason, as each record's tests on radicals show. Each cell has one k-point. For the same spin density a coupling goes as 1/S. Against measured couplings, HSE06's median error in size was 7% for nuclei other than transition-metal guests' own, which passed our check, and 39% for those, which missed it: d³ and d⁵ ions were too small, and the d⁷ and d⁸ ions of Co, Ni and Cu too large."], "members": [{"member": "C_O, S = 1/2", "note": "on site 4 of O's 4 kinds (2 Hf and 2 Zr at a mean 2.19 Å in the crystal); a small coupling of Zr is rough; never the lowest charge", "HSE06": -49.0, "DD-PBE0": -47.8, "r²SCAN": -57.4, "PBEsol": -41.4}, {"member": "Mg_Hf, S = 1/2", "note": "a small coupling of Zr is rough; perhaps not the lowest state", "HSE06": -240.0, "DD-PBE0": -231.0, "r²SCAN": -259.0, "PBEsol": -184.0}, {"member": "Sr_Hf, S = 1/2", "note": "a small coupling of Zr is rough; perhaps not the lowest state", "HSE06": -265.0, "DD-PBE0": -254.0, "r²SCAN": -278.0, "PBEsol": -189.0}, {"member": "Ti_Hf, S = 1/2", "note": "a small coupling of Zr is rough; the PAW file's error in its metal's a is large; perhaps not the lowest state", "HSE06": -253.0, "DD-PBE0": -242.0, "r²SCAN": -265.0, "PBEsol": -186.0}, {"member": "W_Hf, S = 1/2", "note": "a small coupling of Zr is rough; the PAW file's error in its metal's a is large", "HSE06": -23.7, "DD-PBE0": -23.2, "r²SCAN": -27.6, "PBEsol": -19.2}, {"member": "v_O, S = 1/2", "note": "on site 2 of O's 4 kinds (2 Hf and 1 Zr at a mean 2.11 Å in the crystal); a small coupling of Zr is rough", "HSE06": -21.9, "DD-PBE0": -21.6, "r²SCAN": -25.2, "PBEsol": -18.4}], "agreement": {"margin": 1.0, "all methods": {"on_each_member's_sign": {"agree": 6, "disagree": 0}, "on_each_pair's_order": {"agree": 14, "disagree": 0, "too_close_to_tell": 1}}, "DD-PBE0 against HSE06": {"on_each_member's_sign": {"agree": 6, "disagree": 0}, "on_each_pair's_order": {"agree": 15, "disagree": 0}, "mean_difference": 5.5, "mean_absolute_difference_as_percent_of_the_mean_size": 3.9, "mean_absolute_difference_in_changes_between_members_as_percent_of_their_mean_size": 4.4}, "r²SCAN against HSE06": {"on_each_member's_sign": {"agree": 6, "disagree": 0}, "on_each_pair's_order": {"agree": 15, "disagree": 0}, "mean_difference": -9.93, "mean_absolute_difference_as_percent_of_the_mean_size": 7.0, "mean_absolute_difference_in_changes_between_members_as_percent_of_their_mean_size": 5.2}, "PBEsol against HSE06": {"on_each_member's_sign": {"agree": 6, "disagree": 0}, "on_each_pair's_order": {"agree": 14, "disagree": 0, "too_close_to_tell": 1}, "mean_difference": 35.8, "mean_absolute_difference_as_percent_of_the_mean_size": 25.2, "mean_absolute_difference_in_changes_between_members_as_percent_of_their_mean_size": 28.6}}}, {"quantity": "the principal hyperfine coupling of ⁹¹Zr, for the shell and along the axis where it's largest in HSE06, in MHz", "methods_and_checks": ["These are calculated by DFT in VASP, in HSE06, a dielectric-dependent PBE0, r²SCAN and PBEsol, all at HSE06's static structure, with no spin–orbit coupling. Even in the hybrids, a small isotropic part can be off by tens of per cent or more for that reason, as each record's tests on radicals show. Each cell has one k-point. For the same spin density a coupling goes as 1/S. Against measured couplings, HSE06's median error in size was 7% for nuclei other than transition-metal guests' own, which passed our check, and 39% for those, which missed it: d³ and d⁵ ions were too small, and the d⁷ and d⁸ ions of Co, Ni and Cu too large."], "members": [{"member": "C_O, S = 1/2", "note": "on site 4 of O's 4 kinds (2 Hf and 2 Zr at a mean 2.19 Å in the crystal); a small coupling of Zr is rough; never the lowest charge", "HSE06": -7.66, "DD-PBE0": -7.75, "r²SCAN": -7.91, "PBEsol": -8.35}, {"member": "Mg_Hf, S = 1/2", "note": "a small coupling of Zr is rough; perhaps not the lowest state", "HSE06": 14.9, "DD-PBE0": 13.6, "r²SCAN": 13.1, "PBEsol": 11.6}, {"member": "Sr_Hf, S = 1/2", "note": "a small coupling of Zr is rough; perhaps not the lowest state", "HSE06": 14.2, "DD-PBE0": 12.0, "r²SCAN": 12.0, "PBEsol": 10.2}, {"member": "Ti_Hf, S = 1/2", "note": "a small coupling of Zr is rough; the PAW file's error in its metal's a is large; perhaps not the lowest state", "HSE06": 5.93, "DD-PBE0": 5.52, "r²SCAN": 5.55, "PBEsol": 6.05}, {"member": "W_Hf, S = 1/2", "note": "a small coupling of Zr is rough; the PAW file's error in its metal's a is large", "HSE06": -8.67, "DD-PBE0": -8.68, "r²SCAN": -8.02, "PBEsol": -9.97}, {"member": "v_O, S = 1/2", "note": "on site 2 of O's 4 kinds (2 Hf and 1 Zr at a mean 2.11 Å in the crystal); a small coupling of Zr is rough", "HSE06": -107.0, "DD-PBE0": -107.0, "PBEsol": -111.0}]}]}